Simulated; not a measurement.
{"formula": "Fr3SiTe3", "space_group": "C2/m", "property": "orbital make-up of the electronic states", "method": {"name": "r²SCAN+rVV10, with Löwdin's projections of the states", "program": "our DFT code", "known_error": "In our tests on 61 crystals, our DFT code and VASP agreed within 0.05 eV on a centre and 1 point on a share nine times in ten, but another choice of orbitals often changes a share by 10 to 60% of itself, and typically moves a centre by 0.1 eV, or by 0.3 for an early metal's d and 0.7 for a metal's p."}, "notes": ["Our DFT code projects the states on free atoms' orbitals, made orthogonal by Löwdin's method, and our own script averages over energy, so counts and shares are approximate.", "A shell's centre is the mean energy of the middle 80% of its filled states, over all its element's atoms, and its marks are the means around their 10% and 90% points. Its count includes its share of the bonds, so a formally empty shell has one too.", "Energies are from the valence-band top, and states are counted down to −17 eV. A shell may have gaps between its marks, so its centre is a mean and needn't be a level. Weight in a distant band can pull a mark far out, and the centre too.", "The shares of the highest filled and the lowest empty state are means over any states that are degenerate with them. Those within 0.3 eV can differ, since a flatter band nearby can outweigh that state.", "These states are calculated without spin–orbit coupling, which would split Te 5p.", "The remaining notes are on the crystal's structure and ground state.", "Nearly all the compounds of Fr from which the hull is built are copies of like elements' compounds, so a missing competing phase is likelier than usual.", "The gap in r²SCAN+rVV10 is typically 20 to 30% too narrow, by our tests.", "With spin–orbit coupling a gap in r²SCAN+rVV10 is usually too narrow, so it needn't be nearer the real one than the gap without."], "caution": "Some of these results are doubtful; see the notes after them.", "structure": {"cell": {"a": 10.328, "b": 14.948, "c": 9.407, "beta": 115.43}, "sites": [["Fr", "4e", 0.25, 0.25, 0], ["Fr", "4h", 0, 0.1675, 0.5], ["Fr", "4i", 0.2744, 0, 0.3226], ["Si", "4i", 0.4004, 0, 0.8681], ["Te", "4i", 0.1568, 0, 0.8741], ["Te", "8j", 0.0873, 0.3626, 0.2831]], "relaxed_in": "r²SCAN+rVV10", "starting_structure": "a guess, made by putting other elements into another crystal's structure, with its cell estimated from like compounds, by learned potentials and a fit to DFT's volumes"}, "values": {"filled_shells": {"Si 3p": {"electrons_per_atom": 2.5, "centre_eV": null, "lower_mark_eV": null, "upper_mark_eV": -1.9}, "Te 5s": {"electrons_per_atom": 1.8, "centre_eV": -9.94, "lower_mark_eV": -11.2, "upper_mark_eV": -6.3}, "Te 5p": {"electrons_per_atom": 4.9, "centre_eV": -1.15, "lower_mark_eV": -3.8, "upper_mark_eV": -0.3}}, "shares_within_0.3_eV_of_the_valence_band_top_percent": {"Te 5p": 93, "Si 3p": 1, "the rest": 6}, "shares_within_0.3_eV_of_the_conduction_band_bottom_percent": {"Te 5p": 32, "Te 5s": 6, "Si 3p": 3, "the rest": 58}, "shares_of_the_highest_filled_state_percent": {"Te 5p": 97, "the rest": 3}, "shares_of_the_lowest_empty_state_percent": {"Te 5p": 28, "Te 5s": 7, "Si 3p": 3, "the rest": 62}}, "ground_state": {"method": "r²SCAN+rVV10", "program": "our DFT code", "energy_above_hull_meV_per_atom": 0, "magnetic_order": "none"}, "notes_on_the_results": {"notes": ["Part of Si 3p lies far down, among the s bands, which pull its lower mark down to −10.1 eV, and can pull its centre too, which comes out at −4.08 eV, so neither is given as a value.", "The rest of the states lies in shells that aren't named, such as most elements' outer s, or in no orbital, as between the atoms. At the conduction-band bottom it is so large that the named shells are a poor description. Most metals' empty p shells aren't projected on, so their neighbours' counts and shares take in part of that weight."]}, "run_times": {"this_property": ["Our DFT code, r²SCAN+rVV10 single point with density of states (14 atoms, 48 k-points, 7×7×7 k-mesh for the density of states): 1.8 min on 16 vCPUs (Intel Xeon)."]}}